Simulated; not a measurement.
{"formula": "AgGaSiSe4", "space_group": "I-4", "property": "lattice thermal conductivity", "of": {"temperature_K": 300}, "method": {"name": "the phonons' Boltzmann equation with three-phonon, four-phonon and isotope scattering, and wave-like tunnelling between branches, on forces from r²SCAN+rVV10", "program": "The DFT code, phono3py 4.13 and FourPhonon 1.3, with our own scripts for the force constants", "known_error": "In our test of r²SCAN near 300 K on 44 crystals that are bonded in three dimensions, it lay typically 13% above single crystals' measured values and 50% above polycrystals', and one in ten was off by a factor of 2."}, "notes": ["The crystal is taken as perfectly ordered, and any mixing of its elements on one kind of site, as in a solid solution, would usually lower the conductivity, and greatly if their masses differ widely.", "The conductivity is a mean over directions, for the perfect lattice as it is at 0 K, whether or not that survives to this temperature.", "The force constants were fitted to the forces in 206 randomly displaced supercells, with Born charges found by perturbation theory with r²SCAN.", "The strongest bonds set the cubic forces' share, which says little of a loosely held atom.", "The carriers' medians are weighted by the heat that each mode carries, and that of the free path needn't be the product of the other two. These medians follow whichever modes still carry the heat, so more scattering can raise them.", "Branches are counted from the lowest at each wavevector.", "The phonons' mesh has 1,694 wavevectors, and a listed mode's share of the heat is that of all its equivalent wavevectors together. The modes nearest Γ also stand for the longer waves that the mesh misses, so their shares, and those of the lowest frequencies, depend on the mesh.", "Tunnelling between branches is in the conductivity, and is left out of the shares of the heat and of the medians.", "Wavevectors q are in the reciprocal axes of the conventional cell.", "The remaining notes are on the crystal's structure and ground state.", "r²SCAN+rVV10 puts Cu's and Ag's filled d levels too high, so such a compound's gap is typically 0.6 to 1.1 eV too narrow, and can close."], "values": {"conductivity_W_per_m_K": 2.2, "conductivity_by_axis_W_per_m_K": {"a": 2.2, "b": 2.2, "c": 2.3}, "isotopically_pure_conductivity_W_per_m_K": 2.3, "conductivity_in_100_nm_grains_W_per_m_K": 1.3, "conductivity_by_axis_within_one_100_nm_grain_W_per_m_K": {"a": 1.3, "b": 1.3, "c": 1.4}, "frequency_below_which_heat_is_carried_in_100_nm_grains_cm-1": {"50%": 35, "90%": 110}, "percent_of_heat_by_the_lowest_three_branches_in_100_nm_grains": 74, "lattice_thermal_diffusivity_mm2_per_s": 1.4, "isochoric_heat_capacity_MJ_per_m3_K": 1.58, "heat_carriers": {"median_free_path_nm": 62, "median_speed_km_per_s": 1.8, "median_lifetime_ps": 27, "percent_of_heat_capacity_that_carries_half_the_heat": 0.53}, "frequency_below_which_heat_is_carried_cm-1": {"50%": 26, "90%": 68}, "percent_of_heat_by_frequency_cm-1": {"0 to 20": 35, "20 to 40": 41, "40 to 60": 12, "60 to 80": 4, "80 to 100": 1, "100 to 120": 3, "over 120": 4}, "percent_of_heat_by_branch": {"1": 35, "2": 25, "3": 24, "4": 4, "5": 3, "6": 2, "7 to 21": 7}, "modes_that_carry_the_most_heat": [{"branch": 3, "at": "q = (1/11, 0, 0)", "equivalent_wavevectors": 4, "frequency_cm-1": 18, "speed_km_per_s": 3.3, "lifetime_ps": 93, "percent_of_heat": 5.4}, {"branch": 3, "at": "q = (0, 0, 1/7)", "equivalent_wavevectors": 2, "frequency_cm-1": 16, "speed_km_per_s": 3.3, "lifetime_ps": 190, "percent_of_heat": 4.5}, {"branch": 1, "at": "q = (1/11, 0, 0)", "equivalent_wavevectors": 4, "frequency_cm-1": 11, "speed_km_per_s": 2.1, "lifetime_ps": 150, "percent_of_heat": 3.6}, {"branch": 1, "at": "q = (1/11, 0, 1/7)", "equivalent_wavevectors": 8, "frequency_cm-1": 11, "speed_km_per_s": 1.5, "lifetime_ps": 170, "percent_of_heat": 3.4}, {"branch": 2, "at": "q = (1/11, 0, 0)", "equivalent_wavevectors": 4, "frequency_cm-1": 13, "speed_km_per_s": 2.3, "lifetime_ps": 100, "percent_of_heat": 2.8}, {"branch": 2, "at": "q = (1/11, 0, 1/7)", "equivalent_wavevectors": 8, "frequency_cm-1": 17, "speed_km_per_s": 2.2, "lifetime_ps": 66, "percent_of_heat": 2.8}, {"branch": 3, "at": "q = (1/11, 0, 1/7)", "equivalent_wavevectors": 8, "frequency_cm-1": 26, "speed_km_per_s": 3.5, "lifetime_ps": 26, "percent_of_heat": 2.7}, {"branch": 1, "at": "q = (1/11, 1/11, 1/7)", "equivalent_wavevectors": 8, "frequency_cm-1": 15, "speed_km_per_s": 2.0, "lifetime_ps": 90, "percent_of_heat": 2.6}], "heat_capacity_weighted_anharmonic_linewidth_percent_of_frequency": 1.9, "cubic_forces_at_classical_thermal_displacements_percent_of_harmonic": 18, "four_phonon_percent_of_heat_carrying_phonons_scattering": 14, "tunnelling_percent_of_conductivity": 3}, "structure": {"cell": {"a": 5.749, "c": 10.253}, "sites": [["Ag", "2a", 0, 0, 0], ["Ga", "2c", 0, 0.5, 0.25], ["Si", "2b", 0, 0, 0.5], ["Se", "8g", 0.2146, 0.2336, 0.6346]], "relaxed_in": "r²SCAN+rVV10", "starting_structure": "a guess, made by putting other elements into a structure that a learned potential had relaxed, and scaling its cell"}, "ground_state": {"method": "r²SCAN+rVV10", "program": "dft", "energy_above_hull_meV_per_atom": 0, "magnetic_order": "none"}, "notes_on_the_results": {"notes": ["The conductivity would be 17% higher without four-phonon scattering, and unchanged in the relaxation-time approximation.", "Our own correction for the longest sound waves, which phono3py's mesh samples poorly, gives 14% of the conductivity.", "The grains' walls are taken to scatter every phonon. The conductivity in grains includes 0.07 W/(m K) of tunnelling, which was calculated again with the walls' scattering added to the modes' widths. The values by axis within one grain include tunnelling.", "Tunnelling isn't calculated again for the mean values without four-phonon scattering and with one isotope of each element, but is held at 0.07 W/(m K).", "By the fitted force constants, the lowest optical mode at Γ is 50 cm⁻¹, moving the atoms mostly perpendicular to c, with 45% of its kinetic energy on Ag, 44% on Se and 10% on Ga; and the lowest mode of the waves that double the cell, at q = (1/2, 0, 1/2), is 37 cm⁻¹, with 49% of its kinetic energy on Se, 36% on Ag and 12% on Ga. Under 40 cm⁻¹ the fit can be off by tens of cm⁻¹, and can hide a weak instability. A mode can be low because its atoms are heavy, so these shares needn't show which atom is held most loosely.", "A separate calculation of its harmonic spectrum, by frozen waves, found no imaginary mode at its own wavevectors."]}, "run_times": {"this_property": ["Drawing of randomly displaced supercells: 1 s on 4 vCPUs (AMD EPYC).", "r²SCAN+rVV10 single point, 156 runs: from 6 s (21 atoms, 18 k-points) to 24 s (35 atoms, 12 k-points) on 16 vCPUs, summing to 35 min.", "r²SCAN+rVV10 single point, 54 runs: from 16 s (21 atoms, 12 k-points) to 34 s (28 atoms, 9 k-points) on 4 vCPUs, summing to 20 min.", "r²SCAN DFPT permittivity and Born charges with their ground state (7 atoms, 5×5×5 k-mesh, further k-points of its own for the field's response): 17 s on 16 vCPUs (AMD EPYC).", "phono3py and FourPhonon, phonon Boltzmann transport with three-phonon scattering and randomly sampled four-phonon processes, after a fit of force constants to given forces (7 atoms, 1,694 three-phonon q-points): 5.4 min on 16 vCPUs (AMD EPYC).", "Together these used 12 vCPU-hours."]}}